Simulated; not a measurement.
{"series": "Wet etching by HF₂⁻, with 6 further water molecules: Si(GeH₃)–GeH₃, with H or OH on the centre", "what_changes": "the number of OH groups on the centre", "about": "These values are gathered from the members' own records, and the series may have further members that aren't given here. A pair of members is compared in the methods that have both. The methods disagree on it if two put it in opposite orders, each by more than any stated margin, and it's otherwise too close to tell if one is within that margin. Signs are counted likewise. A percentage is null where the mean size is within the margin. Agreement between methods doesn't show that they're right.", "quantities": [{"quantity": "the free-energy barrier at 25 °C, in kJ/mol, as the largest rise from the separate reactants, their complex or an intermediate", "methods_and_checks": ["Each cluster is a free molecule, whose name gives the bond that breaks after a dash, or as atoms 1 and 2 of its SMILES, and one step's rate isn't a film's etch rate. The functionals' values are def2-TZVPD single points by PySCF 2.15.1, in SMD water unless another continuum is named, on B3LYP-D4's structures, which a learned potential proposed, and with B3LYP-D4's vibrations. Any CCSD(T) is Psi4 1.11's DLPNO, with MP2's correction to the basis limit and ωB97M-V's solvation. The separate reactants are the cluster alone, and the etchant with its waters, each at 1 mol/L but for water, which is pure. Every method's barrier is along the path whose top is the lowest found by ωB97M-V, though it may start from a minimum beside that path, and every method's highest free energy is on that same path, which needn't be the lowest by the other methods. These calculations missed their check against measurements. ωB97M-V's barriers are 13 kJ/mol (17%) off on average for molecules in water, and order 49 of 53 clearly different pairs rightly, but its differences are about as far off as the measured ones are large. Against films' etch rates it's 27 kJ/mol (30%) off for Si, Ge and their compounds, and 44 (54%) too low for metals' oxides. It orders only 24 of 35 clear pairs of films rightly, and wrongly makes nitride faster than silica in dilute HF, and Ge slower than Si in H₂O₂."], "members": [{"member": "SiH₂(GeH₃)–GeH₃", "note": "Associative. Its record lists a doubt.", "ωB97M-V": 86.7, "PBE0-D3(BJ)": 93.5, "r²SCAN-D4": 90.2, "LC-ωPBE-D3(BJ)": 106.0, "ωB97M-V in C-PCM": 92.0}, {"member": "Si(GeH₃)(OH)₂–GeH₃", "note": "Associative.", "ωB97M-V": 49.1, "PBE0-D3(BJ)": 49.7, "r²SCAN-D4": 47.7, "LC-ωPBE-D3(BJ)": 57.1, "ωB97M-V in C-PCM": 45.2}], "agreement": {"margin": 4.0, "all methods": {"on_each_member's_sign": {"agree": 2, "disagree": 0}, "on_each_pair's_order": {"agree": 1, "disagree": 0}}, "PBE0-D3(BJ) against ωB97M-V": {"on_each_member's_sign": {"agree": 2, "disagree": 0}, "on_each_pair's_order": {"agree": 1, "disagree": 0}, "mean_difference": 3.7, "mean_absolute_difference_as_percent_of_the_mean_size": 5.4, "mean_absolute_difference_in_changes_between_members_as_percent_of_their_mean_size": 16.5}, "r²SCAN-D4 against ωB97M-V": {"on_each_member's_sign": {"agree": 2, "disagree": 0}, "on_each_pair's_order": {"agree": 1, "disagree": 0}, "mean_difference": 1.05, "mean_absolute_difference_as_percent_of_the_mean_size": 3.6, "mean_absolute_difference_in_changes_between_members_as_percent_of_their_mean_size": 13.0}, "LC-ωPBE-D3(BJ) against ωB97M-V": {"on_each_member's_sign": {"agree": 2, "disagree": 0}, "on_each_pair's_order": {"agree": 1, "disagree": 0}, "mean_difference": 13.6, "mean_absolute_difference_as_percent_of_the_mean_size": 20.1, "mean_absolute_difference_in_changes_between_members_as_percent_of_their_mean_size": 30.1}, "ωB97M-V in C-PCM against ωB97M-V": {"on_each_member's_sign": {"agree": 2, "disagree": 0}, "on_each_pair's_order": {"agree": 1, "disagree": 0}, "mean_difference": 0.7, "mean_absolute_difference_as_percent_of_the_mean_size": 6.8, "mean_absolute_difference_in_changes_between_members_as_percent_of_their_mean_size": 24.5}}}, {"quantity": "the path's highest free energy above the separate reactants at 25 °C, in kJ/mol", "methods_and_checks": ["Each cluster is a free molecule, whose name gives the bond that breaks after a dash, or as atoms 1 and 2 of its SMILES, and one step's rate isn't a film's etch rate. The functionals' values are def2-TZVPD single points by PySCF 2.15.1, in SMD water unless another continuum is named, on B3LYP-D4's structures, which a learned potential proposed, and with B3LYP-D4's vibrations. Any CCSD(T) is Psi4 1.11's DLPNO, with MP2's correction to the basis limit and ωB97M-V's solvation. The separate reactants are the cluster alone, and the etchant with its waters, each at 1 mol/L but for water, which is pure. Every method's barrier is along the path whose top is the lowest found by ωB97M-V, though it may start from a minimum beside that path, and every method's highest free energy is on that same path, which needn't be the lowest by the other methods. These calculations missed their check against measurements. ωB97M-V's barriers are 13 kJ/mol (17%) off on average for molecules in water, and order 49 of 53 clearly different pairs rightly, but its differences are about as far off as the measured ones are large. Against films' etch rates it's 27 kJ/mol (30%) off for Si, Ge and their compounds, and 44 (54%) too low for metals' oxides. It orders only 24 of 35 clear pairs of films rightly, and wrongly makes nitride faster than silica in dilute HF, and Ge slower than Si in H₂O₂."], "members": [{"member": "SiH₂(GeH₃)–GeH₃", "ωB97M-V": 86.7, "PBE0-D3(BJ)": 93.5, "r²SCAN-D4": 90.2, "LC-ωPBE-D3(BJ)": 106.0, "ωB97M-V in C-PCM": 92.0}, {"member": "Si(GeH₃)(OH)₂–GeH₃", "ωB97M-V": 49.1, "PBE0-D3(BJ)": 49.7, "r²SCAN-D4": 47.7, "LC-ωPBE-D3(BJ)": 57.1, "ωB97M-V in C-PCM": 45.2}], "agreement": {"margin": 4.0, "all methods": {"on_each_member's_sign": {"agree": 2, "disagree": 0}, "on_each_pair's_order": {"agree": 1, "disagree": 0}}, "PBE0-D3(BJ) against ωB97M-V": {"on_each_member's_sign": {"agree": 2, "disagree": 0}, "on_each_pair's_order": {"agree": 1, "disagree": 0}, "mean_difference": 3.7, "mean_absolute_difference_as_percent_of_the_mean_size": 5.4, "mean_absolute_difference_in_changes_between_members_as_percent_of_their_mean_size": 16.5}, "r²SCAN-D4 against ωB97M-V": {"on_each_member's_sign": {"agree": 2, "disagree": 0}, "on_each_pair's_order": {"agree": 1, "disagree": 0}, "mean_difference": 1.05, "mean_absolute_difference_as_percent_of_the_mean_size": 3.6, "mean_absolute_difference_in_changes_between_members_as_percent_of_their_mean_size": 13.0}, "LC-ωPBE-D3(BJ) against ωB97M-V": {"on_each_member's_sign": {"agree": 2, "disagree": 0}, "on_each_pair's_order": {"agree": 1, "disagree": 0}, "mean_difference": 13.6, "mean_absolute_difference_as_percent_of_the_mean_size": 20.1, "mean_absolute_difference_in_changes_between_members_as_percent_of_their_mean_size": 30.1}, "ωB97M-V in C-PCM against ωB97M-V": {"on_each_member's_sign": {"agree": 2, "disagree": 0}, "on_each_pair's_order": {"agree": 1, "disagree": 0}, "mean_difference": 0.7, "mean_absolute_difference_as_percent_of_the_mean_size": 6.8, "mean_absolute_difference_in_changes_between_members_as_percent_of_their_mean_size": 24.5}}}]}